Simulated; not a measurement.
{"material": "perovskite KTaO₃ with 2 Nb for Ta in 8 formula units, with its cations in a quasi-random order, stress-free", "wanted": "its energy against competing phases", "series": ["perovskite KTaO₃ with n times 1 Nb for Ta, with its cations in a quasi-random order, stress-free: the share changes"], "method": "Plane-wave PAW DFT in VASP 6.6.1 (a patched build, r10), at 0 K and without spin, in a neutral periodic cell, K₈Ta₆Nb₂O₂₄. It has a cutoff of 600 eV, mostly the GW potentials, a correction for Pulay stress, and 8 k-points, moved a quarter of a step off Γ. Its cations' order is the one in that cell whose pair correlations are nearest to a random alloy's. The learned potential PET-MAD searched for distortions from 34 shaken starts, and PBEsol relaxed its lowest 2 minima and went on from the lowest. As the cell repeats, its added Nb atoms form endless rows of sites under 4 Å apart. Each functional relaxed the atoms and the lattice itself, and went on downhill wherever a vibration at Γ was unstable, alone or with a strain, whose stiffness was taken from the learned potential. So only distortions with this cell's period were tried. Each other phase has its own search and relaxations, in a cell and on a k-mesh of its own. HSE06's energies are for the r²SCAN+rVV10 structures, as PBEsol's on a fine k-mesh plus the hybrid's change from it on a coarse one.", "definitions": "A formula unit is that of the undoped host, KTaO₃, with its share of any added or missing atoms. Energies have no zero-point or thermal part, and no surfaces. A cell's framework is the bonds of the cations on Ta's sites, up to 1.3 times each one's mean length. The cell counts as its phase while it keeps most of the ideal framework's bonds, gains few others, and keeps roughly its shape, so it may be tilted, distorted, or rebuilt around a dopant. Coordinations are Hoppe's effective ones. Other compounds of these elements, which weren't tried, may lie lower.", "known_errors": ["These energies have no check against measurements for such oxides.", "In four cases, finer k-meshes moved these energies by up to 1.5 meV per formula unit (6% of that difference), and HSE06's by up to 4 meV (1% of that one).", "A doped cell is one arrangement, and not an average over them. So the arrangement, and the cell's shape, can decide the sign of a change, and of a trend with the share.", "The learned potential slightly favours polar forms. Of the first 135 cells that were searched again from another seed, two ended lower, by 1 and 4 meV per formula unit. "], "a_formula_unit_could_split_into": {"perovskite KTaO₃": 0.75, "perovskite KNbO₃": 0.25}, "its energy over the compounds into which it could split, in meV per formula unit": {"r²SCAN+rVV10": 5.9, "PBEsol": 5.0, "LDA": 2.5, "HSE06": 9.1, "methods_agree_on_the_sign": "yes"}, "each_phase_in_r²SCAN+rVV10": {"perovskite": {"space_group": "Cm", "a_b_c_A": [3.984, 3.984, 3.99], "volume_per_formula_unit_A3": 63.33, "mean_bond_A_and_coordination": {"K": [2.818, 12.0], "Nb": [1.98, 5.7], "Ta": [1.991, 6.0]}, "framework's_bonds": {"ideal": 48, "lost": 0, "new": 0}, "largest_shift_from_an_ideal_site_A": 0.11, "HSE06_gap_eV": 3.44}, "perovskite KTaO₃": {"space_group": "Pm-3m", "a_b_c_A": [3.982, 3.982, 3.982], "volume_per_formula_unit_A3": 63.14, "mean_bond_A_and_coordination": {"K": [2.816, 12.0], "Ta": [1.991, 6.0]}, "framework's_bonds": {"ideal": 24, "lost": 0, "new": 0}, "largest_shift_from_an_ideal_site_A": 0.0, "HSE06_gap_eV": 3.58}, "perovskite KNbO₃": {"space_group": "R3m", "a_b_c_A": [4.007, 4.007, 4.006], "volume_per_formula_unit_A3": 64.34, "mean_bond_A_and_coordination": {"K": [2.828, 11.8], "Nb": [1.969, 5.4]}, "framework's_bonds": {"ideal": 24, "lost": 0, "new": 0}, "largest_shift_from_an_ideal_site_A": 0.18, "HSE06_gap_eV": 3.57}}, "run_times": ["a search with the learned potential PET-MAD, 3 runs (20 to 40 atoms): 94 to 324 s each on 16 vCPUs (AMD EPYC).", "PBEsol relaxation in VASP, 3 runs (40 atoms): 483 to 662 s each on 32 vCPUs (AMD EPYC, Intel Xeon).", "PBEsol forces on displaced atoms in VASP, 4 runs (40 atoms): 1,093 to 1,480 s each on 32 vCPUs (AMD EPYC, Intel Xeon).", "r²SCAN+rVV10 relaxation in VASP (40 atoms): 2,663 s on 32 vCPUs (AMD EPYC).", "PBEsol permittivity and Born charges by perturbation theory in VASP, 2 runs (40 atoms): 1,459 to 2,305 s each on 32 vCPUs (AMD EPYC, Intel Xeon).", "r²SCAN+rVV10 forces on displaced atoms in VASP, 3 runs (40 atoms): 852 to 1,167 s each on 32 vCPUs (AMD EPYC).", "r²SCAN+rVV10 relaxation under constant forces in VASP, 4 runs (40 atoms): 897 to 1,394 s each on 32 vCPUs (AMD EPYC, Intel Xeon).", "r²SCAN+rVV10 levels on a fine mesh in VASP (40 atoms): 902 s on 32 vCPUs (AMD EPYC).", "PBEsol relaxation under constant forces in VASP, 2 runs (40 atoms): 733 to 786 s each on 32 vCPUs (AMD EPYC, Intel Xeon).", "PBEsol levels on a fine mesh in VASP, 2 runs (40 atoms): 618 to 678 s each on 32 vCPUs (AMD EPYC).", "LDA relaxation in VASP (40 atoms): 824 s on 32 vCPUs (AMD EPYC).", "LDA forces on displaced atoms in VASP, 2 runs (40 atoms): 257 to 522 s each on 32 vCPUs (AMD EPYC, Intel Xeon).", "LDA permittivity and Born charges by perturbation theory in VASP (40 atoms): 1,460 s on 32 vCPUs (AMD EPYC).", "LDA relaxation under constant forces in VASP (40 atoms): 655 s on 32 vCPUs (AMD EPYC).", "LDA levels on a fine mesh in VASP (40 atoms): 686 s on 32 vCPUs (AMD EPYC).", "HSE06 single point in VASP, 3 runs (20 to 40 atoms): 338 to 3,210 s each on 32 vCPUs (AMD EPYC).", "dielectric-dependent hybrid single point in VASP (40 atoms): 1,017 s on 32 vCPUs (AMD EPYC).", "PBEsol relaxation in VASP, 8 runs (20 atoms): 113 to 534 s each on 16 vCPUs (AMD EPYC, Intel Xeon).", "PBEsol forces on displaced atoms in VASP, 3 runs (20 atoms): 520 to 854 s each on 16 vCPUs (AMD EPYC).", "r²SCAN+rVV10 relaxation in VASP, 3 runs (20 atoms): 527 to 1,376 s each on 16 vCPUs (AMD EPYC, Intel Xeon).", "PBEsol permittivity and Born charges by perturbation theory in VASP, 3 runs (20 atoms): 509 to 769 s each on 16 vCPUs (AMD EPYC).", "r²SCAN+rVV10 forces on displaced atoms in VASP, 4 runs (20 atoms): 503 to 906 s each on 16 vCPUs (AMD EPYC, Intel Xeon).", "LDA relaxation in VASP, 4 runs (20 atoms): 279 to 500 s each on 16 vCPUs (AMD EPYC, Intel Xeon).", "LDA forces on displaced atoms in VASP, 3 runs (20 atoms): 144 to 559 s each on 16 vCPUs (AMD EPYC).", "PBEsol levels on a fine mesh in VASP, 2 runs (20 atoms): 189 to 246 s each on 16 vCPUs (AMD EPYC).", "r²SCAN+rVV10 relaxation under constant forces in VASP, 2 runs (20 atoms): 735 to 1,046 s each on 16 vCPUs (AMD EPYC).", "PBEsol relaxation under constant forces in VASP, 2 runs (20 atoms): 197 to 232 s each on 16 vCPUs (AMD EPYC).", "LDA permittivity and Born charges by perturbation theory in VASP (20 atoms): 540 s on 16 vCPUs (AMD EPYC).", "LDA relaxation under constant forces in VASP, 2 runs (20 atoms): 206 to 483 s each on 16 vCPUs (AMD EPYC)."]}